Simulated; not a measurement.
{"reaction": "MoH2Cp2 + SiCl2 → MoH(SiHCl2)Cp2", "what": "Insertion in the gas: SiCl2 inserts into the Mo–H bond.", "abbreviations": {"Cp": "cyclopentadienyl, C5H5"}, "about": "One reaction of two uncharged molecules in the gas. The first is a precursor for atomic layer or chemical vapour deposition, a fragment of one or the product of its earlier exchanges, and the other a co-reactant, etchant, by-product or radical that it may meet. Such reactions run where doses overlap, and are only analogues of those on a surface. The reaction was listed by rule, so the same pair may react faster in another way, and its molecules may never have been made. Each is taken as a monomer, though some, such as BH3 and many of Al's, dimerise. Formulas show which atoms are joined, and no multiple bonds.", "method": {"program": "PySCF 2.15.1, in Gaussian basis sets with density fitting. Elements beyond Kr have scalar-relativistic core potentials, and lighter ones no relativity.", "search": "The learned potential OrbMol-v2 searched each molecule's shapes, conformers and spins. It sought the path from random guesses with the bonds half made, and by drawing the free molecules together, and followed each saddle down on both sides. Isomers of one complex are taken to interconvert freely.", "structures": "The lowest few forms of each molecule and the lowest path's saddles were relaxed in ωB97X-D3(BJ), in def2-TZVP with def2-SVP on C and H. So were that path's intermediates, and the reactants' complex and the deepest one where the potential binds them by over 34 kJ/mol, in one whole spin. That functional also gave the harmonic vibrations (by finite differences), the dipoles, the Mayer bond orders and the Hirshfeld charges, whose free atoms are spherical, spin-restricted Hartree–Fock ones.", "energies": "Single points on those structures in def2-TZVPD, with no counterpoise correction. ωB97M-V is the main method, and each molecule has the spin that is lowest in it. Open shells are unrestricted, and so is a singlet saddle, pair's complex or molecule with a partly filled d shell, where ωB97X-D3(BJ) finds that lower. Those states were tested for stability only in that functional, from which the others start. The d⁰ molecules of Cr, Ru and Os were tested too, unless a doubt says otherwise, but are taken as open shells only where all four functionals prefer that by 8 kJ/mol or more, since exact exchange favours it. Other singlet molecules are restricted and untested. r²SCAN has no exact exchange, and usually puts barriers too low. Spin–orbit coupling is left out, but for the levels of free O, OH and halogen atoms, which are from separate first-order PBE0 runs in our DFT code.", "thermal_terms": "Ideal gases at 1 bar, of rigid rotors with unscaled harmonic vibrations, each in one conformer. The entropy of modes under about 100 cm⁻¹ is damped by Grimme's formula. All the methods share these terms.", "rates": "Transition-state theory from the free reactants over each saddle, with Eckart's tunnelling. That is in series with their meeting, as hard spheres 5 Å across, and with the products' parting, by detailed balance with such a meeting (or for a single product, with its falling apart at kT/h). They're forward rates, in the limit of high pressure, with any complex in a steady state. An error of 10 kJ/mol changes one eightfold at 300 °C. The shared entropies' error can be tenfold too, and isn't in the spread."}, "known_errors": ["Against measurements on small molecules, ωB97M-V missed three of our five marks. Its reaction enthalpies are off by 7 kJ/mol on average (8%) in 27 cases with no transition metal, which passed, and by 20 (24%) in 14 with one, which missed. Its 16 rates of abstraction are off threefold on average, which passed. Its 12 other rates are off twentyfold, and their changes between like cases by 106%, which missed. The worst are its only two of transition metals: Ti(NMe2)4 with NH3 is ten million times too slow, for no known reason, and Fe(CO)4 with H2, which changes spin, 20,000 times too fast. Its 20 activation energies are off by 7 kJ/mol (42%), which missed. In that order CCSD(T), which lacks that Ti case, is off by 6%, 16%, elevenfold, eightfold and 21%. Four more cases have no calculated rate. Nearly all the rates are of silanes and germanes, and none is of Mo, W, Ru, Rh or Ir, nor of an exchange between centres, a silylation, an addition to an oxo or a transfer of O.", "In 47 random cases with a rate, most of them small, a separate search from other random starts gave one over ten times higher in 1 (2%), by 300,000 times, and over ten times lower in 2.", "DFT refines only the potential's lowest saddle for a stage, unless that fails. "], "molecules": {"MoH2Cp2": {"spin": "singlet", "reacting_bonds": ["Mo–H 1.67 Å, order 0.84"], "charges_e": ["Mo +0.35"], "dipole_D": 1.38, "symmetry_number": 2}, "SiCl2": {"spin": "singlet", "dipole_D": 0.89, "symmetry_number": 2}, "MoH(SiHCl2)Cp2": {"spin": "singlet", "reacting_bonds": ["Mo–Si 2.44 Å, order 0.91", "Si–H 1.48 Å, order 0.93"], "charges_e": ["Mo +0.32", "Si +0.15"], "dipole_D": 5.96, "symmetry_number": 1}}, "the_parted_bond_in_the_product": "Mo–H 3.38 Å, order 0.00", "reaction_enthalpy_at_298_K_kJ_mol": {"ωB97M-V": -211.0, "PW6B95-D3(BJ)": -220.2, "PBE0-D3(BJ)": -228.5, "r²SCAN-D4": -218.5, "range": "17.5 kJ/mol, 8% of their mean size", "signs": "agree"}, "of_which_zero_point_kJ_mol": 9.4, "reaction_entropy_at_298_K_J_mol_K": -176.0, "ωB97M-V_reaction_free_energy_at_1_bar_kJ_mol": {"100 °C": -144.6, "200 °C": -126.3, "300 °C": -108.0, "400 °C": -89.7}, "paths": [{"whole_spin": "singlet", "tries": 208, "path": "The lowest that one search found. A lower one may exist.", "another_search": "Those tries were in two searches, and the other's path is 1.9 powers of ten slower at 300 °C in ωB97M-V.", "stages": [{"saddle_between": "an intermediate with both the old and the new bonds and the product, by descents in DFT", "imaginary_mode_cm-1": "412i", "enthalpy_over_the_free_reactants_at_298_K_kJ_mol": {"ωB97M-V": 19.5, "PW6B95-D3(BJ)": 5.2, "PBE0-D3(BJ)": -5.1, "r²SCAN-D4": -8.0, "range": "27.5 kJ/mol, 291% of their mean size", "signs": "differ"}, "of_which_zero_point_kJ_mol": -0.6, "entropy_at_298_K_J_mol_K": -170.3, "parting": ["Mo–H 2.64 Å, order 0.14"], "forming": ["Mo–Si 2.34 Å, order 1.00", "Si–H 1.51 Å, order 0.80"], "other_bonds_between_the_two": ["H–Si 1.85 Å, order 0.32"], "charge_on_the_first_reactants_atoms_e": 0.09, "structure_Å": "Mo 0.00 0.00 0.00; C -0.80 -1.56 -1.52; H -1.74 -1.41 -2.04; C -0.70 -2.06 -0.17; H -1.54 -2.34 0.48; C 0.70 -2.19 0.10; H 1.12 -2.62 1.01; C 1.39 -2.16 -1.21; H 2.46 -2.32 -1.34; C 0.48 -1.82 -2.17; H 0.69 -1.64 -3.23; C 0.62 2.18 0.41; H 0.23 2.76 1.24; C 0.06 2.12 -0.90; H -0.85 2.61 -1.23; C 0.89 1.29 -1.70; H 0.74 1.05 -2.76; C 2.00 0.88 -0.90; H 2.81 0.24 -1.23; C 1.82 1.40 0.41; H 2.49 1.26 1.25; H -1.65 0.40 -0.22; H -0.80 -0.63 2.43; Cl -1.94 2.07 2.68; Si -1.65 0.33 1.63; Cl -3.55 -0.50 1.62"}], "lowest_complexes_found": [{"what": "the reactants' complex", "enthalpy_over_the_free_reactants_at_298_K_kJ_mol": {"ωB97M-V": -63.8, "PW6B95-D3(BJ)": -75.5, "PBE0-D3(BJ)": -80.3, "r²SCAN-D4": -72.0, "range": "16.5 kJ/mol, 23% of their mean size", "signs": "agree"}, "entropy_at_298_K_J_mol_K": -164.2, "parting": ["Mo–H 1.71 Å, order 0.60"], "forming": ["Mo–Si 3.06 Å, order 0.40", "Si–H 1.83 Å, order 0.28"], "charge_on_the_first_reactants_atoms_e": 0.36}]}], "rates": {"°C": [100, 200, 300, 400], "log10_rate_constant_cm3_per_molecule_and_s": {"ωB97M-V": [-18.1, -17.4, -16.9, -16.6], "PW6B95-D3(BJ)": [-16.1, -15.8, -15.6, -15.5], "PBE0-D3(BJ)": [-14.7, -14.7, -14.7, -14.7], "r²SCAN-D4": [-14.3, -14.4, -14.4, -14.4], "range": [3.8, 3.0, 2.5, 2.2]}, "ωB97M-V_log10_chance_per_collision": [-8.5, -7.9, -7.4, -7.1], "ωB97M-V_limited_at_300_°C_by": "a saddle", "ωB97M-V_tunnelling_factor_at_the_highest_saddle": [1.1, 1.1, 1.0, 1.0]}, "doubts": ["A single product has to lose its energy in collisions, so at a reactor's low pressure the rate can be far lower, or the product may fall apart in another way.", "Some of these results are doubtful; see the notes after them."], "notes_on_the_results": {"doubts": ["In DFT the singlet path stops at an intermediate, and the rest of the way wasn't followed, so a higher saddle may have been missed."]}, "run_times": ["search over shapes, conformers and spins, with the learned potential OrbMol-v2, 2 runs (3 to 23 atoms): 10 to 127 s each on 4 vCPUs (AMD EPYC, Intel Xeon).", "ωB97X-D3(BJ) relaxations and vibrations, and single points in four functionals, in PySCF (23 atoms): 2,501 s on 8 vCPUs (AMD EPYC).", "ωB97X-D3(BJ) relaxations and vibrations, and single points in four functionals, in PySCF (3 atoms): 74 s on 4 vCPUs (AMD EPYC).", "search over shapes, conformers and spins, with the learned potential OrbMol-v2 (26 atoms): 194 s on 16 vCPUs (AMD EPYC).", "ωB97X-D3(BJ) relaxations and vibrations, and single points in four functionals, in PySCF (26 atoms): 5,115 s on 16 vCPUs (Intel Xeon).", "search for a reaction's path, with the learned potential OrbMol-v2, 2 runs (26 atoms): 1,778 to 1,815 s each on 16 vCPUs (AMD EPYC).", "ωB97X-D3(BJ) saddle search and vibrations, and single points in four functionals, in PySCF, 2 runs (26 atoms): 5,108 to 8,249 s each on 16 vCPUs (AMD EPYC).", "ωB97X-D3(BJ) relaxation of a complex, its vibrations, and single points in four functionals, in PySCF, 2 runs (26 atoms): 4,045 to 5,531 s each on 16 vCPUs (Intel Xeon)."]}